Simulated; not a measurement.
{"property": "nucleation of a metal on a surface: a small cluster", "metal": "Ti", "atoms": 3, "substrate": "bare Ge(100), with buckled dimers (p(2×2))", "series": ["Ti clusters on bare Ge(100), with buckled dimers (p(2×2)), by the number of atoms", "Clusters of 3 atoms on bare Ge(100), with buckled dimers (p(2×2)), by the metal", "Clusters of 3 Ti atoms, by the substrate"], "slab": "The slab was cut from the bulk crystal, with 7 atomic layers and an H-capped back. The lowest 2 layers and their H are held. Its cell has 72 atoms. The p(2×2) buckling stands in for the real face's closely related c(4×2).", "method": "Plane-wave PAW DFT, with a dipole correction, a 2×2 k-mesh shifted off Γ and 0.03 eV of Gaussian smearing, from which the energies are extrapolated to none. r²SCAN+rVV10 (cutoff 510 eV) chose the structures. PBEsol (510 eV) and rev-vdW-DF2 (510 eV) relaxed those again wherever they give a value, with no wider search. All are on r²SCAN+rVV10's lattice. In the DFT code each final energy had a search for lower electronic states with collinear spins, which doesn't try every magnetic order. There is no spin–orbit, zero-point or thermal term, and no vibrations were calculated. The free atom is in each method's lowest state, which needn't be the real atom's.", "search": "The learned potentials PET-MAD-S v1.6.0 and PET-OMat-S v1.0.0 (with D3) and a third one relaxed 594 random, grown and altered starts, some of them as deep as the lone adatom, and any that split or came within 4.3 Å of its periodic image was dropped. r²SCAN+rVV10 at 450 eV on a 1×1 k-mesh shifted off Γ began to relax 9 of their low structures, and went on with 1, of which 1 had the full settings. A potential also chose some of the relaxations' steps, but every structure here ends on DFT's own forces (at most 0.06 eV/Å, or 0.08 in the other relaxed methods). The lone adatom was relaxed from a structure that another search had found.", "definitions": "On the learned potentials most of this metal's clusters break bonds of this surface, so flat and heaped ones aren't compared. The energies are of the lowest structure that was met by relaxing clusters onto the surface, and include any reaction, so the binding against free atoms is only a lower bound. A positive binding is a gain.", "known_errors": "This method missed our own marks against measurements. In r²SCAN+rVV10, dimers' binding on metals had a median error of 47% (0.09 eV; always guessing the measured median gives 34%), too strong in 6 of 14, with the right sign in 10 of 11 changes over 0.1 eV. Lone atoms' binding, nearly all on metals, had a median error of 26% (0.53 eV; always guessing the measured median gives 15%), too strong in 21 of 26, with the right sign in 48 of 62 changes over 0.1 eV. Whether the flat cluster of six is the lower gave the observed wetting in 50 of 59 pairs, and wrongly said 'wets' in 9 and 'does not wet' in 0, while guessing that metals alone are wetted gets 50. No nitride, silica or passivated face was among these. A search of twice the effort from another seed, on 5 random pairs of this sort, ended over 0.1 eV lower for 3 of 10 structures and as much higher for 1 (by at most 0.6 eV, or 4% of that one's binding against free atoms).", "doubts": ["Some of these results are doubtful; see the notes after them."], "energies_eV": {"binding per atom, against lone adatoms": {"r²SCAN+rVV10": -0.14, "PBEsol": -0.31, "rev-vdW-DF2": -0.26}, "energy per atom over the bulk metal": {"r²SCAN+rVV10": -0.11, "PBEsol": -0.03, "rev-vdW-DF2": 0.0}, "binding per atom, against free atoms": {"r²SCAN+rVV10": 4.98, "PBEsol": 5.85, "rev-vdW-DF2": 5.38}}, "agreement_on_the_sign": {"binding per atom, against lone adatoms": "all 3 methods agree"}, "structures_in_r²SCAN+rVV10": {"surface_cell_ang": [[11.31, 0.0], [0.0, 11.31]], "lowest": {"shape": "planar", "distances_between_neighbours_ang": [2.69, 2.69, 3.45], "each_atom's_nearest_in_the_slab_ang": ["Ge 2.50, Ge 2.50, Ge 2.78, Ge 2.78, Ge 2.79, Ge 2.79", "Ge 2.61, Ge 2.61, Ge 2.68, Ge 2.70, Ge 2.71, Ge 2.71", "Ge 2.61, Ge 2.61, Ge 2.68, Ge 2.70, Ge 2.71, Ge 2.71"], "heights_over_the_clean_slab's_highest_atom_but_H_ang": [-1.88, 0.19, 0.19], "slab_bonds_parted": {"Ge–Ge": 1}, "largest_move_of_a_slab_atom_but_H_ang": 1.33, "bader_charge_e": 3.44, "atoms'_Hirshfeld_moments_muB": [0.2, 0.8, 0.8], "moment_of_the_cell_muB": 2.0, "highest_filled_and_lowest_empty_level_on_the_mesh_from_the_vacuum_eV": [-4.6, -4.35], "binding_within_the_cluster_lifted_off_and_frozen_eV": 2.96, "binding_of_that_frozen_cluster_to_the_slab_eV": 11.99, "distance_to_its_periodic_image_ang": 9.2, "atoms_from_its_middle_ang": ["Ti -0.01 0.01 -1.38", "Ti -1.21 -1.23 0.69", "Ti 1.22 1.22 0.69"], "nearest_slab_atoms_ang": ["Ge 1.40 1.45 -2.85", "Ge -1.45 -1.40 -2.85", "Ge 3.75 1.81 0.41", "Ge -1.81 -3.75 0.41", "Ge 1.79 3.75 0.43", "Ge -3.75 -1.80 0.43", "Ge -0.05 -2.77 -1.17", "Ge 2.77 0.05 -1.17", "Ge 1.47 -1.47 0.48", "Ge 0.01 2.79 -1.14", "Ge -2.79 -0.01 -1.14", "Ge -1.47 1.47 0.50", "Ge -0.02 0.02 -4.26"]}}, "lone_adatom": {"binding_against_the_free_atom_eV": {"r²SCAN+rVV10": 5.12, "PBEsol": 6.17, "rev-vdW-DF2": 5.64}, "in_r²SCAN+rVV10": {"each_atom's_nearest_in_the_slab_ang": ["Ge 2.52, Ge 2.52, Ge 2.59, Ge 2.59, Ge 2.61, Ge 2.79"], "heights_over_the_clean_slab's_highest_atom_but_H_ang": [-1.96], "slab_bonds_parted": {"Ge–Ge": 1}, "largest_move_of_a_slab_atom_but_H_ang": 1.09, "bader_charge_e": 1.25, "atoms'_Hirshfeld_moments_muB": [0.6], "moment_of_the_cell_muB": 1.0, "work_function_eV": 4.66}}, "free_atom's_unpaired_electrons": {"r²SCAN+rVV10": 4.0, "PBEsol": 4.0, "rev-vdW-DF2": 3.5, "HSE06+D3(BJ)": 2.0}, "bulk_metal_cohesive_energy_eV": {"r²SCAN+rVV10": 4.88, "PBEsol": 5.82, "rev-vdW-DF2": 5.38}, "clean_slab_in_r²SCAN+rVV10": {"band_edges_from_the_vacuum_on_a_2x2_mesh_through_Gamma_eV": [-4.95, -4.65]}, "other_runs": "Those of the lone adatom, the clean slab and the other references are in this pair's record of two atoms, and each smaller cluster's in its own.", "notes_on_the_results": {"doubts": ["The lone adatom lies 2.0 Å below the slab's highest atom but H, and so in the surface or a hollow of it.", "An atom of the lowest cluster lies 1.9 Å below the slab's highest atom but H, and so in the surface or a hollow of it.", "In r²SCAN+rVV10 the lone adatom has sunk into the surface, while 2 of the 3 atoms of the cluster that the energies use lie over 1.5 Å higher. So its bindings against lone adatoms include the cost of bringing those up, and don't say how atoms bind when they meet on top of the surface.", "The lowest cluster of 2 lies at another depth than this size's, by over 1.5 Å. So a binding that counts from such a one includes a change of place, and can be large and of either sign.", "On the learned potentials, bonds of the slab parted under 62% of the clusters of four that were let down on it. Such structures are many, so a lower one may well have been missed, for the lone adatom too.", "The program questioned the state or energy of the lone adatom in HSE06+D3(BJ) (changed_filling)."]}, "run_times": ["relaxations with a learned potential, and not DFT, 2 runs (75 atoms): 9 to 10 s each on one shared H100.", "search for a cluster's structures on the learned potential PET-MAD-S v1.6.0 (75 atoms): 533 s on 8 vCPUs (Intel Xeon).", "search for a cluster's structures on the learned potential PET-OMat-S v1.0.0 (75 atoms): 363 s on 8 vCPUs (Intel Xeon).", "r²SCAN+rVV10 points of a first look at a cluster, in the DFT code, 2 runs (75 atoms): 145 to 203 s each on 8 vCPUs (AMD EPYC, AMD EPYC 9755).", "r²SCAN+rVV10 points of a first look at a cluster (first steps chosen on PET-MAD-S v1.6.0, corrected to them), in the DFT code (75 atoms): 307 s on 8 vCPUs (AMD EPYC 9755).", "r²SCAN+rVV10 points of a first look at a cluster (first steps chosen on PET-OMat-S v1.0.0, corrected to them), in the DFT code, 2 runs (75 atoms): 153 to 243 s each on 8 vCPUs (AMD EPYC, AMD EPYC 9755).", "r²SCAN+rVV10 points that relax a cluster (first steps chosen on PET-MAD-S v1.6.0, corrected to them), in the DFT code (75 atoms): 105 s on 8 vCPUs (Intel Xeon).", "r²SCAN+rVV10 points that relax a cluster, with the search for lower states (first steps chosen on PET-MAD-S v1.6.0, corrected to them), in the DFT code (75 atoms): 2,962 s on 16 vCPUs (Intel Xeon).", "search for a cluster's structures at the lone adatom's depth, on the learned potential PET-MAD-S v1.6.0 (75 atoms): 187 s on 16 vCPUs (AMD EPYC).", "search for a cluster's structures at the lone adatom's depth, on the learned potential PET-OMat-S v1.0.0 (75 atoms): 164 s on 16 vCPUs (AMD EPYC).", "r²SCAN+rVV10 points of a first look at a cluster (first steps chosen on PET-MAD-S v1.6.0, corrected to them), in the DFT code, 2 runs (75 atoms): 20 to 25 s each on one H100.", "r²SCAN+rVV10 points of a first look at a cluster (first steps chosen on PET-OMat-S v1.0.0, corrected to them), in the DFT code, 2 runs (75 atoms): 21 to 25 s each on one H100.", "PBEsol points that relax a cluster, with the search for lower states (first steps chosen on PET-MAD-S v1.6.0, corrected to them), in the DFT code (75 atoms): 349 s on 16 vCPUs (AMD EPYC).", "rev-vdW-DF2 points that relax a cluster, with the search for lower states (first steps chosen on PET-MAD-S v1.6.0, corrected to them), in the DFT code (75 atoms): 463 s on 16 vCPUs (AMD EPYC).", "r²SCAN+rVV10 single points of a cluster lifted off its slab, with the search for lower states, in the DFT code (3 atoms): 3,515 s on 8 vCPUs (Intel Xeon)."]}